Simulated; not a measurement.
{"reaction": "TiF4 + SiH2Cl2 → TiHF3 + SiHCl2F", "what": "Exchange of ligands in the gas: F on Ti changes places with H on the Si of SiH2Cl2.", "about": "One reaction of two uncharged molecules in the gas. The first is a precursor for atomic layer or chemical vapour deposition, a fragment of one or the product of its earlier exchanges, and the other a co-reactant, etchant, by-product or radical that it may meet. Such reactions run where doses overlap, and are only analogues of those on a surface. The reaction was listed by rule, so the same pair may react faster in another way, and its molecules may never have been made. Each is taken as a monomer, though some, such as BH3 and many of Al's, dimerise. Formulas show which atoms are joined, and no multiple bonds.", "method": {"program": "PySCF 2.15.1, in Gaussian basis sets with density fitting. Elements beyond Kr have scalar-relativistic core potentials, and lighter ones no relativity.", "search": "The learned potential OrbMol-v2 searched each molecule's shapes, conformers and spins. It sought the path from random guesses with the bonds half made, and by drawing the free molecules together, and followed each saddle down on both sides. Isomers of one complex are taken to interconvert freely.", "structures": "The lowest few forms of each molecule and the lowest path's saddles were relaxed in ωB97X-D3(BJ), in def2-TZVP with def2-SVP on C and H. So were that path's intermediates, and the reactants' complex and the deepest one where the potential binds them by over 34 kJ/mol, in one whole spin. That functional also gave the harmonic vibrations (by finite differences), the dipoles, the Mayer bond orders and the Hirshfeld charges, whose free atoms are spherical, spin-restricted Hartree–Fock ones.", "energies": "Single points on those structures in def2-TZVPD, with no counterpoise correction. ωB97M-V is the main method, and each molecule has the spin that is lowest in it. Open shells are unrestricted, and so is a singlet saddle, pair's complex or molecule with a partly filled d shell, where ωB97X-D3(BJ) finds that lower. Those states were tested for stability only in that functional, from which the others start. The d⁰ molecules of Cr, Ru and Os were tested too, unless a doubt says otherwise, but are taken as open shells only where all four functionals prefer that by 8 kJ/mol or more, since exact exchange favours it. Other singlet molecules are restricted and untested. r²SCAN has no exact exchange, and usually puts barriers too low. Spin–orbit coupling is left out, but for the levels of free O, OH and halogen atoms, which are from separate first-order PBE0 runs in our DFT code.", "CCSD(T)": "On restricted Hartree–Fock orbitals with a frozen core, in def2-TZVPP, plus MP2's change on going to def2-QZVPP. It isn't extrapolated to a complete basis. Transition metals' outer s and p shells, and the d shells of Ga to Br and In to I, are correlated in these valence bases with no counterpoise correction, which overbinds their saddles and complexes (by up to 26 kJ/mol, or 39%, in a few tests in MP2).", "thermal_terms": "Ideal gases at 1 bar, of rigid rotors with unscaled harmonic vibrations, each in one conformer. The entropy of modes under about 100 cm⁻¹ is damped by Grimme's formula. All the methods share these terms.", "rates": "Transition-state theory from the free reactants over each saddle, with Eckart's tunnelling. That is in series with their meeting, as hard spheres 5 Å across, and with the products' parting, by detailed balance with such a meeting (or for a single product, with its falling apart at kT/h). They're forward rates, in the limit of high pressure, with any complex in a steady state. An error of 10 kJ/mol changes one eightfold at 300 °C. The shared entropies' error can be tenfold too, and isn't in the spread."}, "known_errors": ["Against measurements on small molecules, ωB97M-V missed three of our five marks. Its reaction enthalpies are off by 7 kJ/mol on average (8%) in 27 cases with no transition metal, which passed, and by 20 (24%) in 14 with one, which missed. Its 16 rates of abstraction are off threefold on average, which passed. Its 12 other rates are off twentyfold, and their changes between like cases by 106%, which missed. The worst are its only two of transition metals: Ti(NMe2)4 with NH3 is ten million times too slow, for no known reason, and Fe(CO)4 with H2, which changes spin, 20,000 times too fast. Its 20 activation energies are off by 7 kJ/mol (42%), which missed. In that order CCSD(T), which lacks that Ti case, is off by 6%, 16%, elevenfold, eightfold and 21%. Four more cases have no calculated rate. Nearly all the rates are of silanes and germanes, and none is of Mo, W, Ru, Rh or Ir, nor of an exchange between centres, a silylation, an addition to an oxo or a transfer of O.", "In 47 random cases with a rate, most of them small, a separate search from other random starts gave one over ten times higher in 1 (2%), by 300,000 times, and over ten times lower in 2.", "DFT refines only the potential's lowest saddle for a stage, unless that fails. "], "molecules": {"TiF4": {"spin": "singlet", "reacting_bonds": ["Ti–F 1.74 Å, order 0.98"], "dipole_D": 0.0, "symmetry_number": 12}, "SiH2Cl2": {"spin": "singlet", "reacting_bonds": ["Si–H 1.47 Å, order 0.94"], "charges_e": ["Si +0.35"], "dipole_D": 1.23, "symmetry_number": 2}, "TiHF3": {"spin": "singlet", "reacting_bonds": ["Ti–H 1.67 Å, order 0.97"], "dipole_D": 0.28, "symmetry_number": 3}, "SiHCl2F": {"spin": "singlet", "reacting_bonds": ["Si–F 1.59 Å, order 1.15"], "charges_e": ["Si +0.43"], "dipole_D": 1.05, "symmetry_number": 1}}, "reaction_enthalpy_at_298_K_kJ_mol": {"ωB97M-V": 45.2, "PW6B95-D3(BJ)": 52.5, "PBE0-D3(BJ)": 58.3, "r²SCAN-D4": 64.1, "CCSD(T)": 48.8, "range": "18.9 kJ/mol, 35% of their mean size", "signs": "agree"}, "of_which_zero_point_kJ_mol": -3.1, "reaction_entropy_at_298_K_J_mol_K": 17.0, "ωB97M-V_reaction_free_energy_at_1_bar_kJ_mol": {"100 °C": 38.9, "200 °C": 37.1, "300 °C": 35.3, "400 °C": 33.5}, "paths": [{"whole_spin": "singlet", "tries": 192, "path": "The lowest found. A lower one may exist.", "stages": [{"saddle_between": "the reactants' complex and the products' complex, by descents in DFT", "imaginary_mode_cm-1": "78i", "enthalpy_over_the_free_reactants_at_298_K_kJ_mol": {"ωB97M-V": 92.1, "PW6B95-D3(BJ)": 82.1, "PBE0-D3(BJ)": 90.2, "r²SCAN-D4": 84.0, "CCSD(T)": 88.1, "range": "10.0 kJ/mol, 11% of their mean size", "signs": "agree"}, "of_which_zero_point_kJ_mol": 6.4, "entropy_at_298_K_J_mol_K": -163.6, "parting": ["Ti–F 2.11 Å, order 0.31", "Si–H 1.61 Å, order 0.54"], "forming": ["Ti–H 1.86 Å, order 0.40", "Si–F 1.74 Å, order 0.74"], "other_bonds_between_the_two": ["Ti–Si 2.74 Å, order 0.25", "Ti–Cl 2.73 Å, order 0.33"], "charge_on_the_first_reactants_atoms_e": -0.09, "structure_Å": "Ti 0.00 0.00 0.00; F -0.56 1.23 1.10; F -1.65 -1.22 0.49; F 1.09 -1.02 0.87; F 1.03 0.79 -1.15; Cl -1.86 -2.54 -2.87; Si -2.06 -1.35 -1.20; H -0.45 -1.27 -1.28; H -3.44 -1.72 -0.85; Cl -2.11 0.71 -1.59"}]}], "rates": {"°C": [100, 200, 300, 400], "log10_rate_constant_cm3_per_molecule_and_s": {"ωB97M-V": [-27.9, -25.1, -23.2, -21.9], "PW6B95-D3(BJ)": [-26.5, -24.0, -22.3, -21.1], "PBE0-D3(BJ)": [-27.6, -24.9, -23.0, -21.7], "r²SCAN-D4": [-26.8, -24.2, -22.5, -21.2], "CCSD(T)": [-27.4, -24.6, -22.8, -21.6], "range": [1.4, 1.1, 0.9, 0.8]}, "ωB97M-V_log10_chance_per_collision": [-18.4, -15.6, -13.8, -12.5], "ωB97M-V_limited_at_300_°C_by": "a saddle", "ωB97M-V_tunnelling_factor_at_the_highest_saddle": [1.0, 1.0, 1.0, 1.0]}, "run_times": ["search over shapes, conformers and spins, with the learned potential OrbMol-v2, 4 runs (5 atoms): 12 to 18 s each on 4 vCPUs (AMD EPYC, Intel Xeon).", "ωB97X-D3(BJ) relaxations and vibrations, and single points in four functionals, in PySCF (5 atoms): 105 s on 8 vCPUs (AMD EPYC).", "ωB97X-D3(BJ) relaxations and vibrations, and single points in four functionals, in PySCF, 3 runs (5 atoms): 66 to 121 s each on 4 vCPUs (AMD EPYC, Intel Xeon).", "search for a reaction's path, with the learned potential OrbMol-v2, 2 runs (10 atoms): 201 to 387 s each on 16 vCPUs (AMD EPYC).", "ωB97X-D3(BJ) saddle search and vibrations, and single points in four functionals, in PySCF (10 atoms): 2,771 s on 8 vCPUs (AMD EPYC).", "CCSD(T) in a triple-zeta basis, and MP2 in that and a quadruple-zeta one, in PySCF (10 atoms): 1,752 s on 16 vCPUs (AMD EPYC).", "CCSD(T) in a triple-zeta basis, and MP2 in that and a quadruple-zeta one, in PySCF, 2 runs (5 atoms): 88 to 162 s each on 8 vCPUs (AMD EPYC).", "CCSD(T) in a triple-zeta basis, and MP2 in that and a quadruple-zeta one, in PySCF, 2 runs (5 atoms): 63 to 154 s each on 4 vCPUs (AMD EPYC)."]}